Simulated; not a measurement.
{"series": "The cleavage of B2 crystals on (1 1 0), with C between sites, 1 in 4 cells", "what_changes": "the crystal", "about": "These values are gathered from the members' own records, and the series may have further members that aren't given here. A pair of members is compared in the methods that have both. The methods disagree on it if two put it in opposite orders, each by more than any stated margin, and it's otherwise too close to tell if one is within that margin. Signs are counted likewise. A percentage is null where the mean size is within the margin. Agreement between methods doesn't show that they're right.", "quantities": [{"quantity": "the change in the relaxed work of separation, in eV for each guest", "methods_and_checks": ["The work of separation is the energy to part the crystal at a cut, per unit area, and so is the sum of the two new faces' energies. The rigid one moves the two sides apart with no atom relaxed, and the traction is its slope with the opening. The relaxed work's change for each guest is the guest's energy on the new face less that in the crystal, which is the segregation energy in Rice and Wang's theory of embrittlement. A negative one weakens the crystal. The number of guests is fixed, as in a fast fracture, and every cell is neutral. r²SCAN relaxed a member in VASP 6.6.1 (a patched build), and any other functional is a single point on its structures, strained to its own lattice but for HSE06 and r²SCAN+rVV10. Values of this sort haven't been checked against measurements."], "members": [{"member": "NiAl", "note": "From either of two starts, a single point for PBEsol's value kept under half the moments of the state that it repeats, so it may be another magnetic state's. From either of two starts, a single point for RPBE's value kept under half the moments of the state that it repeats, so it may be another magnetic state's. ", "r2SCAN": -1.82, "PBEsol": -1.64, "RPBE": -1.56, "r2SCAN+rVV10": -1.8}, {"member": "RuAl", "note": "From either of two starts, a single point for PBEsol's value kept under half the moments of the state that it repeats, so it may be another magnetic state's. From either of two starts, a single point for RPBE's value kept under half the moments of the state that it repeats, so it may be another magnetic state's. r²SCAN gave the host's atoms at the faces moments of up to 0.64 μB, though the crystal isn't a magnet. It tends to overstate metals' magnetism.", "r2SCAN": -0.98, "PBEsol": -0.92, "RPBE": -0.99, "r2SCAN+rVV10": -0.95}], "agreement": {"margin": 0.03, "all methods": {"on_each_member's_sign": {"agree": 2, "disagree": 0}, "on_each_pair's_order": {"agree": 1, "disagree": 0}}, "PBEsol against r2SCAN": {"on_each_member's_sign": {"agree": 2, "disagree": 0}, "on_each_pair's_order": {"agree": 1, "disagree": 0}, "mean_difference": 0.12, "mean_absolute_difference_as_percent_of_the_mean_size": 8.6, "mean_absolute_difference_in_changes_between_members_as_percent_of_their_mean_size": 14.3}, "RPBE against r2SCAN": {"on_each_member's_sign": {"agree": 2, "disagree": 0}, "on_each_pair's_order": {"agree": 1, "disagree": 0}, "mean_difference": 0.125, "mean_absolute_difference_as_percent_of_the_mean_size": 9.6, "mean_absolute_difference_in_changes_between_members_as_percent_of_their_mean_size": 32.1}, "r2SCAN+rVV10 against r2SCAN": {"on_each_member's_sign": {"agree": 2, "disagree": 0}, "on_each_pair's_order": {"agree": 1, "disagree": 0}, "mean_difference": 0.025, "mean_absolute_difference_as_percent_of_the_mean_size": 1.8, "mean_absolute_difference_in_changes_between_members_as_percent_of_their_mean_size": 1.2}}}, {"quantity": "the change in the peak of the rigid traction, in per cent", "methods_and_checks": ["The work of separation is the energy to part the crystal at a cut, per unit area, and so is the sum of the two new faces' energies. The rigid one moves the two sides apart with no atom relaxed, and the traction is its slope with the opening. The relaxed work's change for each guest is the guest's energy on the new face less that in the crystal, which is the segregation energy in Rice and Wang's theory of embrittlement. A negative one weakens the crystal. The number of guests is fixed, as in a fast fracture, and every cell is neutral. r²SCAN relaxed a member in VASP 6.6.1 (a patched build), and any other functional is a single point on its structures, strained to its own lattice but for HSE06 and r²SCAN+rVV10. Values of this sort haven't been checked against measurements."], "members": [{"member": "NiAl", "note": "From either of two starts, a single point for PBEsol's value kept under half the moments of the state that it repeats, so it may be another magnetic state's. From either of two starts, a single point for RPBE's value kept under half the moments of the state that it repeats, so it may be another magnetic state's. ", "r2SCAN": 7.8, "PBEsol": 9.5, "RPBE": 10.0, "r2SCAN+rVV10": 7.9}, {"member": "RuAl", "note": "From either of two starts, a single point for PBEsol's value kept under half the moments of the state that it repeats, so it may be another magnetic state's. From either of two starts, a single point for RPBE's value kept under half the moments of the state that it repeats, so it may be another magnetic state's. r²SCAN gave the host's atoms at the faces moments of up to 0.64 μB, though the crystal isn't a magnet. It tends to overstate metals' magnetism.", "r2SCAN": 8.2, "PBEsol": 10.1, "RPBE": 9.7, "r2SCAN+rVV10": 8.1}], "agreement": {"margin": 1.0, "all methods": {"on_each_member's_sign": {"agree": 2, "disagree": 0}, "on_each_pair's_order": {"agree": 0, "disagree": 0, "too_close_to_tell": 1}}, "PBEsol against r2SCAN": {"on_each_member's_sign": {"agree": 2, "disagree": 0}, "on_each_pair's_order": {"agree": 0, "disagree": 0, "too_close_to_tell": 1}, "mean_difference": 1.8, "mean_absolute_difference_as_percent_of_the_mean_size": 22.5, "mean_absolute_difference_in_changes_between_members_as_percent_of_their_mean_size": null}, "RPBE against r2SCAN": {"on_each_member's_sign": {"agree": 2, "disagree": 0}, "on_each_pair's_order": {"agree": 0, "disagree": 0, "too_close_to_tell": 1}, "mean_difference": 1.85, "mean_absolute_difference_as_percent_of_the_mean_size": 23.1, "mean_absolute_difference_in_changes_between_members_as_percent_of_their_mean_size": null}, "r2SCAN+rVV10 against r2SCAN": {"on_each_member's_sign": {"agree": 2, "disagree": 0}, "on_each_pair's_order": {"agree": 0, "disagree": 0, "too_close_to_tell": 1}, "mean_difference": 0.0, "mean_absolute_difference_as_percent_of_the_mean_size": 1.3, "mean_absolute_difference_in_changes_between_members_as_percent_of_their_mean_size": null}}}]}